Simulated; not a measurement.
{"material": "Pm-3m YMg(110) on P4₂/mnm TiO₂(100)", "family": "metals on semiconductors and insulators", "design": {"substrate": "TiO2", "film": "YMg", "fit": 1}, "method": "One abrupt interface between two stoichiometric slabs in vacuum, at 0 K, with the film strained to the substrate. Indices are on the axes of each space group's standard setting. Each crystal was relaxed beforehand in r²SCAN+rVV10 in VASP. The learned potential PET-MAD ranked its faces and endings, and with D3 chose the arrangement, and but for magnetic metals and some other magnets set the film's thinning and inner displacements and each slab's far face, which DFT holds as they are. r²SCAN+rVV10 in our DFT code (PAW, 480 eV, dipole correction) relaxed up to 6 Å on each side of the interface, and the same atoms of each slab alone, for up to three pairs of endings. The values are those of the pair with the highest work of separation less the cost of its two cuts, which is the potential's less what the bare slabs gain in DFT. Band edges are those of the unstrained bulk crystals in HSE06, plus any spin–orbit shift from r²SCAN in VASP, lined up by the atoms' potentials in each slab's middle, and followed to the interface along any field there.", "check_against_measurements": {"summary": "The barriers were compared with published measurements on 249 pairs, whatever face was measured and with a pair's two barriers related by its measured gap, and were 0.45 eV off for electrons and 0.53 for holes (root mean square), with the largest misses on wide gaps. Their differences between two substrates under one metal beat predicting none, though for electrons only narrowly without the gaps of over 5 eV, but those between two metals on one substrate didn't: they were 0.44 eV off against 0.38, though 70% of those measured at 0.2 eV or more had the right sign. The works were compared with those of 62 pairs, mostly from liquid drops on ceramics or glass and then raised by 28% (the median by which the solid metals' calculated surface energies exceed their liquids' measured surface tensions), and were 0.76 J/m² too high on average, most of all on nitrides, SiC and diamond, and their differences were worse than predicting none (1.04 against 0.54 J/m²). The dipole is unchecked. Where two metals' barriers were calculated to differ by 0.65 eV or more, the measured difference was typically a third of that, so a ranking of metals is the calculation's, and may not hold in real contacts. The 25 electron barriers that were calculated at 0.6 eV or less, with 1.5 eV or more for holes, were 0.5 eV too low on average. About a fifth of the library was added after this comparison: most of its magnets, ordered alloys and semimetals, every crystal of over 24 atoms, and those with Pr, Nd or a noble gas. Eleven electron barriers with those metals, seven of them Cr's, were then 0.77 eV off, or 0.43 without Cr on BN, which was 2.2 eV too low. Three more were stopped unfinished.", "properties": {"electron barrier": {"bar": "missed, with an error in a change of substrate of 0.63 eV, against a bar of 0.40 and 1.31 for predicting no change", "least_change_taken_as_resolved": "0.65 eV"}, "hole barrier": {"bar": "missed, with an error in a change of substrate of 0.80 eV, against a bar of 0.40 and 1.71 for predicting no change", "least_change_taken_as_resolved": "0.8 eV"}}, "failed": {"a barrier's change between two metals on one substrate": "an error of 0.44 eV, against a bar of 0.40 and 0.38 for predicting no change", "work of separation": "an error in a change of 1.04 J/m², against a bar of 0.45 and 0.54 for predicting no change"}}, "known_limit": "Against measurements of liquid metals on crystals with a gap, this method's works of separation did worse than predicting no change. They are those of ideal, clean faces, and can be many times the measured ones, above all on diamond, SiC and nitrides.", "warnings": ["Nothing tests how far the two crystals would react in time, or whether this interface could be grown. Other faces, endings or oxygen contents can give very different values."], "caution": "Some of these results are doubtful; see the notes after them.", "substrate": {"formula": "TiO2", "space_group": "P4_2/mnm", "lattice_lengths_A": [4.587, 4.587, 2.957], "face": "(100)", "cells_in_the_ending": 1, "outer_planes_before_relaxing": "O, Ti at 0.9 Å, O at 1.8 Å, O at 2.3 Å", "on_the_relaxed_bare_face": "each element's outermost atom lies at a depth of 0.0 Å for O and 1.0 Å for Ti", "hse06_gap_eV": 3.37, "r2scan_rvv10_gap_without_spin_orbit_coupling_eV": 2.21, "spin_orbit_coupling_included": false, "bare_ionisation_energy_eV": 8.38, "bare_electron_affinity_eV": 5.0}, "film": {"formula": "YMg", "space_group": "Pm-3m", "lattice_lengths_A": [3.802, 3.802, 3.802], "face": "(110)", "cells_in_the_ending": 1, "outer_planes_before_relaxing": "YMg, YMg at 2.7 Å", "on_the_relaxed_bare_face": "each element's outermost atom lies at a depth of 0.0 Å for Mg and 0.3 Å for Y", "note": "The lattice lengths are the unstrained crystal's, and the bare levels the strained film's.", "bare_work_function_eV": 3.78}, "fit": "2 cells of YMg(110) on 3 of TiO₂(100), with [1-10] along [01-1], in 40.7 Å² and 92 atoms; the film is strained by +4.5% and −4.7% in the plane and +0.7% along its normal", "values": {"electron_barrier_eV": 0.46, "hole_barrier_eV": 2.92, "work_of_separation_J_per_m2": 2.24, "shortest_distance_across_A": 2.04, "interface_dipole_eV": -1.68}, "standard_errors": {"electron_barrier_eV": 0.2, "hole_barrier_eV": 0.2, "interface_dipole_eV": 0.2}, "definitions": {"electron_barrier_eV": "The substrate's conduction edge less the Fermi level.", "hole_barrier_eV": "The Fermi level less the substrate's valence edge.", "work_of_separation_J_per_m2": "The energy to part the interface into two relaxed slabs, with the film still strained.", "shortest_distance_across_A": "The shortest distance between an atom of the substrate and one of the film.", "interface_dipole_eV": "How far joining raises the film's levels against the substrate's, from where a common vacuum level puts them.", "standard_errors": "Rough allowances for tied endings, a field in a slab, charge in r²SCAN's bands or a semimetal's gap on the k-mesh. They aren't statistical, and leave out the method's own error."}, "search": ["the learned potential PET-MAD, with D3's dispersion, relaxed 32 placings, and has a work of separation of 2.39 J/m² for this one", "TiO₂ ends, before relaxing and in one cell of its face, in O, Ti at 0.9 Å, O at 1.8 Å, O at 2.3 Å", "YMg ends, before relaxing and in one cell of its face, in YMg, YMg at 2.7 Å"], "other_endings": [], "bonding": "shortest distance across 2.04 Å (Mg–O, the film's atom first); contacts within 1.17 times their covalent radii and 0.7 Å of both atoms' shortest: Mg–O 4.9 per nm² at 2.04–2.11 Å, Y–O 12.3 per nm² at 2.15–2.51 Å", "structure": {"cell_A": [[2.957, 4.587, 0.0], [-5.915, 4.587, 0.0], [0.0, 0.0, 44.8]], "symbols": "O Ti O O Ti O O Ti O O Ti O O Ti O O Ti O O Ti O O Ti O O Ti O O Ti O O Ti O O Ti O O Ti O O Ti O O Ti O O Ti O O Ti O O Ti O O Ti O O Ti O O Ti O O Ti O O Ti O O Ti O Y Mg Y Mg Y Mg Y Mg Y Mg Y Mg Y Mg Y Mg Y Mg Y Mg", "substrate_atoms": 72, "positions_from_the_learned_potential_A": [[-2.96, 6.3, 7.11], [-1.48, 6.8, 8.08], [-2.95, 8.0, 8.87], [-1.48, 5.59, 9.45], [-2.97, 4.55, 10.33], [-4.44, 3.74, 11.22], [-2.96, 6.04, 11.73], [-1.48, 6.88, 12.64], [-2.96, 7.78, 13.54], [-1.48, 5.49, 14.03], [-2.96, 4.59, 14.93], [-4.44, 3.69, 15.83], [-2.96, 5.98, 16.33], [-1.48, 6.88, 17.23], [-2.96, 7.78, 18.12], [-1.48, 5.49, 18.62], [-2.96, 4.59, 19.52], [-4.43, 3.63, 20.44], [-2.94, 5.88, 21.06], [-1.45, 6.9, 21.73], [-2.92, 7.8, 22.67], [-1.48, 5.63, 23.87], [-3.1, 4.65, 23.98], [-4.58, 4.04, 25.2], [-0.0, 1.71, 7.11], [-4.44, 6.8, 8.08], [0.0, 3.41, 8.87], [-4.44, 5.59, 9.45], [-2.97, 9.14, 10.33], [1.48, 3.74, 11.22], [0.0, 1.45, 11.73], [1.48, 2.29, 12.64], [-0.0, 3.19, 13.54], [-4.44, 5.49, 14.03], [0.0, 0.0, 14.93], [1.48, 3.69, 15.83], [-0.0, 1.4, 16.33], [1.48, 2.29, 17.23], [-0.0, 3.19, 18.12], [-4.44, 5.49, 18.62], [0.0, 0.0, 19.52], [1.48, 3.66, 20.44], [-0.02, 1.33, 21.02], [1.45, 2.3, 21.74], [-0.04, 3.26, 22.79], [-4.46, 5.72, 23.37], [-2.96, 9.11, 23.87], [1.7, 3.68, 25.01], [-0.0, 6.3, 7.11], [-1.48, 2.21, 8.08], [-2.95, 3.41, 8.87], [1.48, 5.59, 9.45], [-0.01, 4.55, 10.33], [-1.48, 3.74, 11.22], [0.0, 6.04, 11.73], [-1.48, 2.29, 12.64], [-2.96, 3.19, 13.54], [1.48, 5.49, 14.03], [-0.0, 4.59, 14.93], [-1.48, 3.69, 15.83], [0.0, 5.98, 16.33], [-1.48, 2.29, 17.23], [-2.96, 3.19, 18.12], [1.48, 5.49, 18.62], [-0.0, 4.59, 19.52], [-1.49, 3.66, 20.45], [-0.0, 5.89, 21.06], [-1.48, 2.34, 21.81], [-2.98, 3.22, 22.82], [1.46, 5.66, 23.43], [0.17, 4.52, 24.11], [-0.35, 4.7, 26.0], [-1.52, 6.44, 37.48], [-4.48, 5.29, 37.69], [-3.0, 4.14, 35.0], [-3.0, 7.59, 34.88], [-1.52, 6.43, 32.25], [-4.48, 5.29, 32.25], [-3.04, 4.08, 29.61], [-2.89, 7.4, 29.44], [-1.39, 6.61, 26.12], [-4.25, 5.33, 26.89], [1.43, 4.14, 37.48], [-1.52, 3.0, 37.69], [-0.05, 1.85, 35.0], [-0.04, 5.29, 34.88], [1.43, 4.14, 32.25], [-1.52, 2.99, 32.25], [-0.05, 1.86, 29.57], [-0.18, 5.35, 29.58], [1.5, 4.26, 27.06], [-1.48, 3.3, 26.94]], "relaxed_positions_A": [[-2.96, 6.3, 7.11], [-1.48, 6.8, 8.08], [-2.95, 8.0, 8.87], [-1.48, 5.59, 9.45], [-2.97, 4.55, 10.33], [-4.44, 3.74, 11.22], [-2.96, 6.04, 11.73], [-1.48, 6.88, 12.64], [-2.96, 7.78, 13.54], [-1.48, 5.49, 14.03], [-2.96, 4.59, 14.93], [-4.44, 3.69, 15.83], [-2.96, 5.98, 16.33], [-1.48, 6.88, 17.23], [-2.96, 7.78, 18.12], [-1.48, 5.49, 18.62], [-2.96, 4.59, 19.52], [-4.43, 3.61, 20.43], [-2.95, 5.87, 21.06], [-1.46, 6.9, 21.73], [-2.9, 7.82, 22.69], [-1.49, 5.61, 23.88], [-3.08, 4.62, 24.0], [-4.59, 4.03, 25.24], [-0.0, 1.71, 7.11], [-4.44, 6.8, 8.08], [0.0, 3.41, 8.87], [-4.44, 5.59, 9.45], [-2.97, 9.14, 10.33], [1.48, 3.74, 11.22], [0.0, 1.45, 11.73], [1.48, 2.29, 12.64], [0.0, 3.19, 13.54], [-4.44, 5.49, 14.03], [0.0, 0.0, 14.93], [1.48, 3.69, 15.83], [0.0, 1.4, 16.33], [1.48, 2.29, 17.23], [0.0, 3.19, 18.12], [-4.44, 5.49, 18.62], [0.0, 0.0, 19.52], [1.48, 3.65, 20.44], [-0.0, 1.33, 20.99], [1.45, 2.31, 21.76], [-0.05, 3.28, 22.79], [-4.45, 5.7, 23.36], [-2.95, 9.13, 23.91], [1.69, 3.66, 25.01], [-0.0, 6.3, 7.11], [-1.48, 2.21, 8.08], [-2.95, 3.41, 8.87], [1.48, 5.59, 9.45], [-0.01, 4.55, 10.33], [-1.48, 3.74, 11.22], [0.0, 6.04, 11.73], [-1.48, 2.29, 12.64], [-2.96, 3.19, 13.54], [1.48, 5.49, 14.03], [0.0, 4.59, 14.93], [-1.48, 3.69, 15.83], [0.0, 5.98, 16.33], [-1.48, 2.29, 17.23], [-2.96, 3.19, 18.12], [1.48, 5.49, 18.62], [0.0, 4.59, 19.52], [-1.49, 3.64, 20.44], [-0.01, 5.88, 21.04], [-1.48, 2.34, 21.81], [-2.99, 3.23, 22.82], [1.46, 5.66, 23.41], [0.18, 4.52, 24.13], [-0.34, 4.7, 26.0], [-1.54, 6.38, 37.55], [-4.5, 5.23, 37.76], [-3.02, 4.08, 35.06], [-3.02, 7.52, 34.94], [-1.54, 6.37, 32.31], [-4.5, 5.23, 32.31], [-3.03, 4.04, 29.67], [-2.88, 7.36, 29.48], [-1.36, 6.61, 26.18], [-4.26, 5.25, 26.92], [1.41, 4.08, 37.55], [-1.54, 2.94, 37.76], [-0.07, 1.79, 35.06], [-0.06, 5.23, 34.94], [1.41, 4.08, 32.31], [-1.54, 2.93, 32.31], [-0.06, 1.83, 29.57], [-0.18, 5.32, 29.59], [1.47, 4.21, 27.08], [-1.49, 3.31, 26.94]], "largest_force_eV_per_A": 0.025}, "notes_on_the_results": {"warnings": ["The Fermi level has reached r²SCAN's own conduction band, whose carriers hold it back, so the barriers are less sure. The edges are read just behind the relaxed atoms.", "The joined cell has rearranged, moving an atom of O in TiO₂ by 1.8 Å, and another search could end elsewhere.", "The crystals have begun to react or mix, and the values include that. These atoms have lost at least half of their shortest bonds to their own crystal, and are bonded to the other: 1 O of TiO₂ (from Ti to Mg)."]}, "run_times": ["structure search with the learned potential PET-MAD and D3 (92 atoms): 131 s on 16 vCPUs (Intel Xeon).", "r²SCAN+rVV10 potentials and edges of a bulk crystal in our DFT code (6 atoms): 4 s on 16 vCPUs (AMD EPYC).", "HSE06 band edges of a bulk crystal in our DFT code (6 atoms): 6 s on 16 vCPUs (AMD EPYC).", "r²SCAN+rVV10 relaxation of a slab in our DFT code, 3 runs (20 to 92 atoms): 19 to 212 s each on 16 vCPUs (AMD EPYC).", "r²SCAN+rVV10 single point of a slab in our DFT code, 3 runs (20 to 92 atoms): 14 to 264 s each on 16 vCPUs (AMD EPYC, Intel Xeon)."]}